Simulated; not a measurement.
{"series": "Reactions of SiH2I2 in the gas: abstraction at Si–H", "what_changes": "the other molecule", "about": "These values are gathered from the members' own records, and the series may have further members that aren't given here. A pair of members is compared in the methods that have both. The methods disagree on it if two put it in opposite orders, each by more than any stated margin, and it's otherwise too close to tell if one is within that margin. Signs are counted likewise. A percentage is null where the mean size is within the margin. Agreement between methods doesn't show that they're right.", "quantities": [{"quantity": "the reaction's enthalpy at 298 K, in kJ/mol", "methods_and_checks": ["Single points in def2-TZVPD in PySCF, on ωB97X-D3(BJ) structures (or in a few cases ωB97X-V's) that the learned potential OrbMol-v2 proposed, with harmonic thermal terms. Each is one reaction of free molecules in the gas, which was listed by rule, and the pair may react faster in another way. Against measurements on small molecules, ωB97M-V missed three of our five marks. Its reaction enthalpies are off by 7 kJ/mol on average (8%) in 27 cases with no transition metal, which passed, and by 20 (24%) in 14 with one, which missed. Its 16 rates of abstraction are off threefold on average, which passed. Its 12 other rates are off twentyfold, and their changes between like cases by 106%, which missed. The worst are its only two of transition metals: Ti(NMe2)4 with NH3 is ten million times too slow, for no known reason, and Fe(CO)4 with H2, which changes spin, 20,000 times too fast. Its 20 activation energies are off by 7 kJ/mol (42%), which missed. In that order CCSD(T), which lacks that Ti case, is off by 6%, 16%, elevenfold, eightfold and 21%. Four more cases have no calculated rate. Nearly all the rates are of silanes and germanes, and none is of Mo, W, Ru, Rh or Ir, nor of an exchange between centres, a silylation, an addition to an oxo or a transfer of O."], "members": [{"member": "SiH2I2 + Br → SiHI2 + HBr", "note": "Its own record has doubts.", "ωB97M-V": 8.6, "PW6B95-D3(BJ)": -7.5, "PBE0-D3(BJ)": -13.3, "r²SCAN-D4": -20.5}, {"member": "SiH2I2 + CF3 → SiHI2 + CHF3", "ωB97M-V": -78.4, "PW6B95-D3(BJ)": -81.5, "PBE0-D3(BJ)": -80.9, "r²SCAN-D4": -76.0}, {"member": "SiH2I2 + CH3 → SiHI2 + CH4", "ωB97M-V": -72.0, "PW6B95-D3(BJ)": -85.1, "PBE0-D3(BJ)": -82.1, "r²SCAN-D4": -75.4}, {"member": "SiH2I2 + Cl → SiHI2 + HCl", "note": "Its own record has doubts.", "ωB97M-V": -64.5, "PW6B95-D3(BJ)": -74.7, "PBE0-D3(BJ)": -78.6, "r²SCAN-D4": -83.6}, {"member": "SiH2I2 + F → SiHI2 + HF", "ωB97M-V": -193.8, "PW6B95-D3(BJ)": -204.4, "PBE0-D3(BJ)": -204.6, "r²SCAN-D4": -210.8}, {"member": "SiH2I2 + H → SiHI2 + H2", "ωB97M-V": -64.4, "PW6B95-D3(BJ)": -76.9, "PBE0-D3(BJ)": -70.9, "r²SCAN-D4": -84.3}, {"member": "SiH2I2 + NH2 → SiHI2 + NH3", "ωB97M-V": -80.3, "PW6B95-D3(BJ)": -90.2, "PBE0-D3(BJ)": -90.6, "r²SCAN-D4": -85.6}, {"member": "SiH2I2 + O → SiHI2 + OH (O as a triplet)", "ωB97M-V": -63.0, "PW6B95-D3(BJ)": -71.9, "PBE0-D3(BJ)": -78.5, "r²SCAN-D4": -90.4}, {"member": "SiH2I2 + OH → SiHI2 + H2O", "ωB97M-V": -122.9, "PW6B95-D3(BJ)": -132.3, "PBE0-D3(BJ)": -133.8, "r²SCAN-D4": -133.9}], "agreement": {"margin": 4.0, "all methods": {"on_each_member's_sign": {"agree": 8, "disagree": 1}, "on_each_pair's_order": {"agree": 22, "disagree": 8, "too_close_to_tell": 6}}, "PW6B95-D3(BJ) against ωB97M-V": {"on_each_member's_sign": {"agree": 8, "disagree": 1}, "on_each_pair's_order": {"agree": 31, "disagree": 0, "too_close_to_tell": 5}, "mean_difference": -10.4, "mean_absolute_difference_as_percent_of_the_mean_size": 12.5, "mean_absolute_difference_in_changes_between_members_as_percent_of_their_mean_size": 6.9}, "PBE0-D3(BJ) against ωB97M-V": {"on_each_member's_sign": {"agree": 8, "disagree": 1}, "on_each_pair's_order": {"agree": 27, "disagree": 0, "too_close_to_tell": 9}, "mean_difference": -11.4, "mean_absolute_difference_as_percent_of_the_mean_size": 13.7, "mean_absolute_difference_in_changes_between_members_as_percent_of_their_mean_size": 10.9}, "r²SCAN-D4 against ωB97M-V": {"on_each_member's_sign": {"agree": 8, "disagree": 1}, "on_each_pair's_order": {"agree": 22, "disagree": 7, "too_close_to_tell": 7}, "mean_difference": -14.4, "mean_absolute_difference_as_percent_of_the_mean_size": 18.0, "mean_absolute_difference_in_changes_between_members_as_percent_of_their_mean_size": 22.7}}}, {"quantity": "the enthalpy of the fastest path's highest saddle over the free reactants at 298 K, in kJ/mol", "methods_and_checks": ["Single points in def2-TZVPD in PySCF, on ωB97X-D3(BJ) structures (or in a few cases ωB97X-V's) that the learned potential OrbMol-v2 proposed, with harmonic thermal terms. Each is one reaction of free molecules in the gas, which was listed by rule, and the pair may react faster in another way. Against measurements on small molecules, ωB97M-V missed three of our five marks. Its reaction enthalpies are off by 7 kJ/mol on average (8%) in 27 cases with no transition metal, which passed, and by 20 (24%) in 14 with one, which missed. Its 16 rates of abstraction are off threefold on average, which passed. Its 12 other rates are off twentyfold, and their changes between like cases by 106%, which missed. The worst are its only two of transition metals: Ti(NMe2)4 with NH3 is ten million times too slow, for no known reason, and Fe(CO)4 with H2, which changes spin, 20,000 times too fast. Its 20 activation energies are off by 7 kJ/mol (42%), which missed. In that order CCSD(T), which lacks that Ti case, is off by 6%, 16%, elevenfold, eightfold and 21%. Four more cases have no calculated rate. Nearly all the rates are of silanes and germanes, and none is of Mo, W, Ru, Rh or Ir, nor of an exchange between centres, a silylation, an addition to an oxo or a transfer of O."], "members": [{"member": "SiH2I2 + Br → SiHI2 + HBr", "note": "Its own record has doubts.", "ωB97M-V": -0.4, "PW6B95-D3(BJ)": -24.0, "PBE0-D3(BJ)": -35.1, "r²SCAN-D4": -43.8}, {"member": "SiH2I2 + CF3 → SiHI2 + CHF3", "ωB97M-V": 11.8, "PW6B95-D3(BJ)": 5.5, "PBE0-D3(BJ)": 0.0, "r²SCAN-D4": -1.8}, {"member": "SiH2I2 + CH3 → SiHI2 + CH4", "ωB97M-V": 18.2, "PW6B95-D3(BJ)": 6.9, "PBE0-D3(BJ)": 2.4, "r²SCAN-D4": 5.4}, {"member": "SiH2I2 + Cl → SiHI2 + HCl", "note": "Its own record has doubts.", "ωB97M-V": -5.4, "PW6B95-D3(BJ)": -11.6, "PBE0-D3(BJ)": -10.2, "r²SCAN-D4": -15.1}, {"member": "SiH2I2 + H → SiHI2 + H2", "ωB97M-V": 10.1, "PW6B95-D3(BJ)": 0.7, "PBE0-D3(BJ)": -3.0, "r²SCAN-D4": -15.1}, {"member": "SiH2I2 + NH2 → SiHI2 + NH3", "ωB97M-V": 9.0, "PW6B95-D3(BJ)": -0.5, "PBE0-D3(BJ)": -7.1, "r²SCAN-D4": -8.8}], "agreement": {"margin": 4.0, "all methods": {"on_each_member's_sign": {"agree": 1, "disagree": 2, "too_close_to_tell": 3}, "on_each_pair's_order": {"agree": 8, "disagree": 2, "too_close_to_tell": 5}}, "PW6B95-D3(BJ) against ωB97M-V": {"on_each_member's_sign": {"agree": 3, "disagree": 0, "too_close_to_tell": 3}, "on_each_pair's_order": {"agree": 10, "disagree": 1, "too_close_to_tell": 4}, "mean_difference": -11.0, "mean_absolute_difference_as_percent_of_the_mean_size": 120.8, "mean_absolute_difference_in_changes_between_members_as_percent_of_their_mean_size": 65.6}, "PBE0-D3(BJ) against ωB97M-V": {"on_each_member's_sign": {"agree": 1, "disagree": 1, "too_close_to_tell": 4}, "on_each_pair's_order": {"agree": 9, "disagree": 1, "too_close_to_tell": 5}, "mean_difference": -16.1, "mean_absolute_difference_as_percent_of_the_mean_size": 175.4, "mean_absolute_difference_in_changes_between_members_as_percent_of_their_mean_size": 106.0}, "r²SCAN-D4 against ωB97M-V": {"on_each_member's_sign": {"agree": 2, "disagree": 2, "too_close_to_tell": 2}, "on_each_pair's_order": {"agree": 10, "disagree": 1, "too_close_to_tell": 4}, "mean_difference": -20.4, "mean_absolute_difference_as_percent_of_the_mean_size": 223.1, "mean_absolute_difference_in_changes_between_members_as_percent_of_their_mean_size": 134.8}}}]}